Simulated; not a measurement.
{"subject": "Diffusion of Cu's own atoms along the coherent interface of Cu(111) with two sheets of h-BN", "series": ["Solutes and the host's own atoms diffusing along the coherent interface of Cu(111) with two sheets of h-BN, in which the moving element changes", "Diffusion of the host's own atoms along interfaces of Cu (fcc), in which the liner or cap changes"], "method": "Plane-wave PAW r²SCAN+rVV10, at a cutoff of 510 eV, with no spin–orbit coupling, zero-point energy, tunnelling or entropy. The periodic cell has 132 sites and one defect, 8.7 Å from its images. Its size is fixed, as are the atoms at its second interface, 15.4 Å away through the Cu and 6.4 Å on the other side. The sheets were kept from sliding as a whole. The perfect crystal's cell has 108 sites, and meshes that are about as dense. A learned potential proposed the defect's forms and the hops between them, some of several atoms at once, from 4.5 Å into the Cu, where heights are negative, to 1.0 Å beyond the interface. An optimiser of ours then relaxed on r²SCAN+rVV10's forces the forms that might be lowest, and the forms and saddles of the lowest routes, aiming at 0.03 eV/Å, on 6 k-points and with a Gaussian smearing of 0.25 eV. Those runs had no spin. Hops in which atoms pass from site to site in a ring round the cell were left out. Each relaxed hop was traced from end to end, in steps that move no atom by more than about 1 Å, so a short one may have no points but its ends and its top. No frequencies were calculated. Each energy is a single point on 37 k-points, with a search for lower electronic states, extrapolated from a smearing of 0.15 eV. There the program solves a few k-points and interpolates to the rest, and the search's trials take a coarser mesh. The other methods are such single points on r²SCAN+rVV10's deciding structures, on 37 k-points, scaled to their own volume of Cu: rev-vdW-DF2 (480 eV, lengths × 1.0138) and RPBE+D4 (480 eV, lengths × 0.998). Lengths, charges and moments are r²SCAN+rVV10's. A route is a chain of hops that carries the defect on without end, at least partly along the named direction, and its migration barrier is its highest point over that defect's lowest form. An activation energy adds the cost of forming that defect, with the host's atoms taken from or given to the perfect crystal.", "known_errors": "In random cases without a gap, a second search, twice as hard and on another potential, changed the easiest direction's value by 0.03 eV on average (2% of the mean value), and by over 0.1 eV in 4 of 32, and the other direction's by 0.02 eV on average (1% of the mean value), and by over 0.1 eV in 3 of 32. In tests, mostly of metals' grain boundaries, a new search in a cell of about twice the area changed the easiest direction's value by 0.15 eV on average (8% of the mean value), and by over 0.1 eV in 7 of 12, and the other direction's by 0.13 eV on average (6% of the mean value), and by over 0.1 eV in 3 of 11. One ordered boundary or interface at 0 K isn't a real one, which is more disordered and has many routes.", "lab_check": "This sort missed its lab check, of activation energies along wires' interfaces. Differences between liners or caps were off by 0.39 eV, or 128% of their measured size. Real liners and caps are often amorphous, and ours are crystals.", "clean_interface": {"method": "r²SCAN+rVV10", "surface_cells_of_wire_and_partner": [1, 1], "angle_between_their_shortest_lattice_vectors_deg": 0.0, "wire_strain_percent": 0, "partner_principal_strains_percent": [0.7, 0.7], "wire_thickness_A": 15.4, "partner_thickness_A": 6.4, "wire_atoms_in_a_full_layer": 12, "wire_atoms_added_at_the_interface": 0, "wires_outer_layers": [{"atoms": 12, "spacing_from_the_partners_first_layer_A": 3.12}], "pairs_across_the_interface": {"Cu-B": {"shortest_A": 3.44}, "Cu-N": {"shortest_A": 3.13}}, "work_of_separation_J_m2": 0.53, "work_of_parting_one_layer_within_the_wire_J_m2": 3.28, "found_by": "learned potentials' searches over translations and the number of the wire's atoms, with the lowest forms relaxed in r²SCAN+rVV10. The orientation and termination were chosen, and the interface was kept sharp."}, "in_the_perfect_crystal": [{"defect": "the Cu vacancy", "searched": {"PET-MAD": {"starts": 5, "forms": 1, "paths": 1}, "r²SCAN+rVV10": {"forms": 1, "paths": 1}}, "forms": [{"form": "A", "emptiest_Cu_site_before_it_was_emptied": {"neighbours_A": {"Cu": [2.52, 2.52, 2.52, 2.52, 2.52, 2.52, 2.52, 2.52, 2.52, 2.52, 2.52, 2.52]}, "next_atom_beyond_those_A": 3.56, "Voronoi_volume_A3": 11.3}, "nearest_atom_to_that_site_now_A": 2.48, "over_the_lowest_form_eV": {"r²SCAN+rVV10": 0.0}}], "formation_energy_eV": {"r²SCAN+rVV10": 1.26, "rev-vdW-DF2": 1.12, "RPBE+D4": 1.71}, "main_hops": [{"hop": 1, "between_forms": ["A", "A"], "atoms_that_move_A": [["Cu", 2.46]], "Cu_at_the_top": {"neighbours_A": {"Cu": [2.32, 2.33, 2.33, 2.33, 2.7, 2.7, 2.7, 2.71]}, "next_atom_beyond_those_A": 3.29, "Voronoi_volume_A3": 14.1, "Bader_charge_e": 0.09}, "top_over_its_two_ends_eV": {"r²SCAN+rVV10": [0.83, 0.83]}, "top_over_the_lowest_form_eV": {"r²SCAN+rVV10": 0.83}}], "lowest_route_in_any_direction": {"hops_in_a_repeat": 1, "repeat_A": 2.52, "highest_hop": 1, "migration_barrier_eV": {"r²SCAN+rVV10": 0.83, "rev-vdW-DF2": 0.72, "RPBE+D4": 0.82}}}, {"defect": "the Cu interstitial", "searched": {"PET-MAD": {"starts": 36, "forms": 2, "paths": 501}, "r²SCAN+rVV10": {"forms": 1, "paths": 1, "further_tops_looked_at": 6}}, "forms": [{"form": "A", "Cu_atom_farthest_off_a_site": {"neighbours_A": {"Cu": [2.09, 2.22, 2.22, 2.22, 2.22, 2.49, 2.62, 2.62, 2.63, 2.63]}, "next_atom_beyond_those_A": 3.6, "Voronoi_volume_A3": 9.9, "from_the_nearest_Cu_site_A": 1.05, "Bader_charge_e": -0.12}, "host_atoms_well_off_their_sites": 2, "over_the_lowest_form_eV": {"r²SCAN+rVV10": 0.0}}], "formation_energy_eV": {"r²SCAN+rVV10": 3.66, "rev-vdW-DF2": 3.24, "RPBE+D4": 3.99}, "main_hops": [{"hop": 1, "between_forms": ["A", "A"], "atoms_that_move_A": [["Cu", 1.7], ["Cu", 1.7], ["Cu", 1.01], ["Cu", 1.01]], "Cu_at_the_top": {"neighbours_A": {"Cu": [2.13, 2.24, 2.28, 2.28, 2.33, 2.5, 2.5, 2.62, 2.62]}, "next_atom_beyond_those_A": 2.87, "Voronoi_volume_A3": 10.5, "Bader_charge_e": -0.07}, "top_over_its_two_ends_eV": {"r²SCAN+rVV10": [0.14, 0.14]}, "top_over_the_lowest_form_eV": {"r²SCAN+rVV10": 0.14}}], "lowest_route_in_any_direction": {"hops_in_a_repeat": 2, "repeat_A": 7.12, "highest_hop": 1, "migration_barrier_eV": {"r²SCAN+rVV10": 0.14, "rev-vdW-DF2": 0.12, "RPBE+D4": 0.16}}}], "at_the_interface": [{"defect": "the Cu vacancy", "searched": {"PET-MAD": {"starts": 10, "forms": 2, "paths": 7}, "r²SCAN+rVV10": {"forms": 2, "paths": 1, "further_tops_looked_at": 2}}, "forms": [{"form": "A", "emptiest_Cu_site_before_it_was_emptied": {"height_A": -1.56, "neighbours_A": {"Cu": [2.5, 2.5, 2.5, 2.52, 2.52, 2.52, 2.52, 2.52, 2.52]}, "next_atom_beyond_those_A": 3.13, "Voronoi_volume_A3": 13.8}, "nearest_atom_to_that_site_now_A": 2.43, "over_the_lowest_form_eV": {"r²SCAN+rVV10": 0.0}}, {"form": "B", "emptiest_Cu_site_before_it_was_emptied": {"height_A": -3.59, "neighbours_A": {"Cu": [2.5, 2.5, 2.5, 2.51, 2.51, 2.51, 2.52, 2.52, 2.52, 2.52, 2.52, 2.52]}, "next_atom_beyond_those_A": 3.55, "Voronoi_volume_A3": 11.2}, "nearest_atom_to_that_site_now_A": 2.45, "over_the_lowest_form_eV": {"r²SCAN+rVV10": 0.13}}], "formation_energy_eV": {"r²SCAN+rVV10": 0.97, "rev-vdW-DF2": 0.84, "RPBE+D4": 1.18}, "main_hops": [{"hop": 1, "between_forms": ["A", "B"], "atoms_that_move_A": [["Cu", 2.38]], "Cu_at_the_top": {"height_A": -2.51, "neighbours_A": {"Cu": [2.34, 2.34, 2.34, 2.34, 2.7, 2.7, 2.71, 2.71]}, "next_atom_beyond_those_A": 3.26, "Voronoi_volume_A3": 15.0, "Bader_charge_e": 0.04}, "top_over_its_two_ends_eV": {"r²SCAN+rVV10": [0.61, 0.48]}, "top_over_the_lowest_form_eV": {"r²SCAN+rVV10": 0.61}}], "lowest_route_along_[-101]": {"hops_in_a_repeat": 2, "repeat_A": {"[-101]": 1.26, "[1-21]": 2.18}, "highest_hop": 1, "migration_barrier_eV": {"r²SCAN+rVV10": 0.61, "rev-vdW-DF2": 0.54, "RPBE+D4": 0.69}}, "lowest_route_along_[1-21]": {"hops_in_a_repeat": 2, "repeat_A": {"[-101]": 1.26, "[1-21]": 2.18}, "highest_hop": 1, "migration_barrier_eV": {"r²SCAN+rVV10": 0.61, "rev-vdW-DF2": 0.54, "RPBE+D4": 0.69}}}, {"defect": "the Cu interstitial", "searched": {"PET-MAD": {"starts": 53, "forms": 2, "paths": 26}, "r²SCAN+rVV10": {"forms": 2, "paths": 1, "further_tops_looked_at": 2}}, "forms": [{"form": "A", "Cu_atom_farthest_off_a_site": {"height_A": 0.01, "neighbours_A": {"Cu": [2.31, 2.31, 2.32], "N": [2.32, 2.32, 2.34], "B": [2.32, 2.34, 2.34]}, "next_atom_beyond_those_A": 3.28, "Voronoi_volume_A3": 12.7, "from_the_nearest_Cu_site_A": 2.13, "Bader_charge_e": 0.21}, "host_atoms_well_off_their_sites": 1, "over_the_lowest_form_eV": {"r²SCAN+rVV10": 0.0}}, {"form": "B", "Cu_atom_farthest_off_a_site": {"height_A": -1.99, "neighbours_A": {"Cu": [2.28, 2.28, 2.28, 2.32, 2.33, 2.33, 2.7, 2.74, 2.75]}, "next_atom_beyond_those_A": 3.24, "Voronoi_volume_A3": 11.4, "from_the_nearest_Cu_site_A": 1.51, "Bader_charge_e": -0.09}, "host_atoms_well_off_their_sites": 4, "over_the_lowest_form_eV": {"r²SCAN+rVV10": 1.27}}], "formation_energy_eV": {"r²SCAN+rVV10": 1.28, "rev-vdW-DF2": 1.18, "RPBE+D4": 1.49}, "main_hops": [{"hop": 1, "between_forms": ["A", "A"], "atoms_that_move_A": [["Cu", 2.52]], "Cu_at_the_top": {"height_A": -0.05, "neighbours_A": {"B": [2.07], "N": [2.11], "Cu": [2.21, 2.36, 2.36]}, "next_atom_beyond_those_A": 2.62, "Voronoi_volume_A3": 13.7, "Bader_charge_e": 0.19}, "top_over_its_two_ends_eV": {"r²SCAN+rVV10": [0.18, 0.18]}, "top_over_the_lowest_form_eV": {"r²SCAN+rVV10": 0.18}}], "lowest_route_along_[-101]": {"hops_in_a_repeat": 1, "repeat_A": {"[-101]": 1.26, "[1-21]": 2.18}, "highest_hop": 1, "migration_barrier_eV": {"r²SCAN+rVV10": 0.18, "rev-vdW-DF2": 0.14, "RPBE+D4": 0.17}}, "lowest_route_along_[1-21]": {"hops_in_a_repeat": 1, "repeat_A": {"[-101]": 1.26, "[1-21]": 2.18}, "highest_hop": 1, "migration_barrier_eV": {"r²SCAN+rVV10": 0.18, "rev-vdW-DF2": 0.14, "RPBE+D4": 0.17}}}], "result": {"in the perfect crystal": {"carried_in_r²SCAN+rVV10_by": "the Cu vacancy", "activation_energy_eV": {"r²SCAN+rVV10": 2.09, "rev-vdW-DF2": 1.84, "RPBE+D4": 2.53}}, "along [-101]": {"carried_in_r²SCAN+rVV10_by": "the Cu interstitial", "activation_energy_eV": {"r²SCAN+rVV10": 1.46, "rev-vdW-DF2": 1.32, "RPBE+D4": 1.65}}, "along [1-21]": {"carried_in_r²SCAN+rVV10_by": "the Cu interstitial", "activation_energy_eV": {"r²SCAN+rVV10": 1.46, "rev-vdW-DF2": 1.32, "RPBE+D4": 1.65}}, "easiest_direction_less_the_perfect_crystal_eV": {"r²SCAN+rVV10": -0.62, "rev-vdW-DF2": -0.52, "RPBE+D4": -0.87}, "agreement": "The methods agree on the sign. In r²SCAN+rVV10, rev-vdW-DF2 and RPBE+D4 the activation energy is lower along the interface. They span 0.35 eV, or 40% of the largest.", "log10_rates": {"about": "The common logarithm of (kT/h) exp(−E/kT), per second, with that activation energy as E. The prefactor is assumed, and entropies and correlation are left out, so it may be off by a few powers of ten.", "at_100_C": {"easiest direction": {"r²SCAN+rVV10": -6.8, "rev-vdW-DF2": -4.9, "RPBE+D4": -9.4, "spread": 4.5}, "perfect crystal": {"r²SCAN+rVV10": -15.3, "rev-vdW-DF2": -12.0, "RPBE+D4": -21.3, "spread": 9.3}}, "at_400_C": {"easiest direction": {"r²SCAN+rVV10": 2.2, "rev-vdW-DF2": 3.3, "RPBE+D4": 0.8, "spread": 2.5}, "perfect crystal": {"r²SCAN+rVV10": -2.5, "rev-vdW-DF2": -0.6, "RPBE+D4": -5.8, "spread": 5.2}}}}, "structures": {"of": "the Cu interstitial, at the interface, relaxed in r²SCAN+rVV10", "cell_A": [[7.5523, 4.3603, 0.0], [-7.5523, 4.3603, 0.0], [-1.2587, 0.7267, 21.7757]], "interface_at_z_A": 10.89, "symbols": "B N B N B N B N B N B N B N B N B N B N B N B N Cu Cu Cu Cu Cu Cu Cu Cu Cu Cu Cu Cu B N B N B N B N B N B N B N B N B N B N B N B N Cu Cu Cu Cu Cu Cu Cu Cu Cu Cu Cu Cu Cu Cu Cu Cu Cu Cu Cu Cu Cu Cu Cu Cu Cu Cu Cu Cu Cu Cu Cu Cu Cu Cu Cu Cu Cu Cu Cu Cu Cu Cu Cu Cu Cu Cu Cu Cu Cu Cu Cu Cu Cu Cu Cu Cu Cu Cu Cu Cu Cu Cu Cu Cu Cu Cu Cu Cu Cu Cu Cu Cu Cu", "lowest_form_A": [[-5.01, 4.34, 15.72], [-2.49, 2.89, 15.72], [-6.27, 6.52, 15.72], [-3.75, 5.07, 15.72], [-1.23, 2.16, 15.72], [1.28, 0.71, 15.72], [-2.49, 4.34, 15.72], [0.03, 2.89, 15.72], [-3.75, 6.52, 15.72], [-1.23, 5.07, 15.72], [0.03, 4.34, 15.72], [2.54, 2.89, 15.72], [-1.23, 6.52, 15.72], [1.28, 5.07, 15.72], [-2.49, 8.7, 15.72], [0.03, 7.25, 15.72], [2.54, 4.34, 15.72], [5.06, 2.89, 15.72], [1.28, 6.52, 15.72], [3.8, 5.07, 15.72], [0.03, 8.7, 15.72], [2.54, 7.25, 15.72], [3.8, 6.52, 15.72], [6.32, 5.07, 15.72], [-2.49, 2.89, 18.84], [-3.75, 5.07, 18.84], [1.28, 0.71, 18.84], [0.03, 2.89, 18.84], [-1.23, 5.07, 18.84], [2.54, 2.89, 18.84], [1.28, 5.07, 18.84], [0.03, 7.25, 18.84], [5.06, 2.89, 18.84], [3.8, 5.07, 18.84], [2.54, 7.25, 18.84], [6.32, 5.07, 18.84], [-2.51, 2.88, 12.71], [-5.01, 4.35, 12.56], [-3.76, 5.08, 12.6], [-6.26, 6.52, 12.62], [1.29, 0.71, 12.57], [-1.23, 2.17, 12.71], [0.04, 2.88, 12.71], [-2.49, 4.35, 12.71], [-1.23, 5.1, 12.7], [-3.75, 6.53, 12.56], [2.55, 2.9, 12.56], [0.03, 4.35, 12.71], [1.29, 5.08, 12.6], [-1.23, 6.54, 12.62], [0.03, 7.26, 12.56], [-2.49, 8.71, 12.56], [5.06, 2.9, 12.56], [2.54, 4.35, 12.56], [3.8, 5.07, 12.57], [1.28, 6.53, 12.56], [2.54, 7.26, 12.57], [0.03, 8.71, 12.56], [6.32, 5.07, 12.6], [3.8, 6.52, 12.63], [-5.01, 4.34, 20.85], [-2.5, 2.89, 1.11], [-5.02, 4.35, 3.16], [-3.76, 3.62, 5.18], [-2.5, 2.89, 7.17], [-5.04, 4.36, 9.29], [-6.27, 6.52, 20.86], [-3.76, 5.07, 1.11], [-6.27, 6.53, 3.15], [-5.03, 5.81, 5.2], [-3.79, 5.09, 7.21], [-6.3, 6.54, 9.29], [-1.23, 2.16, 20.85], [1.28, 0.71, 1.11], [-1.24, 2.16, 3.14], [0.02, 1.42, 5.18], [1.26, 0.72, 7.26], [-1.24, 2.11, 9.14], [-2.49, 4.34, 20.85], [0.02, 2.89, 1.11], [-2.5, 4.35, 3.14], [-1.24, 3.62, 5.15], [0.02, 2.89, 7.17], [-2.55, 4.37, 9.14], [-3.75, 6.52, 20.85], [-1.24, 5.07, 1.11], [-3.76, 6.53, 3.16], [-2.51, 5.8, 5.18], [-1.24, 5.08, 7.17], [-3.78, 6.53, 9.29], [0.03, 4.34, 20.85], [2.54, 2.89, 1.11], [0.03, 4.35, 3.14], [1.29, 3.62, 5.18], [2.52, 2.9, 7.26], [0.06, 4.37, 9.15], [-1.23, 6.52, 20.85], [1.28, 5.07, 1.11], [-1.24, 6.52, 3.15], [0.04, 5.8, 5.18], [1.31, 5.09, 7.21], [-1.24, 6.5, 9.3], [-2.49, 8.7, 20.85], [0.02, 7.25, 1.11], [-2.5, 8.69, 3.16], [-1.24, 7.96, 5.2], [0.02, 7.23, 7.26], [-2.49, 8.68, 9.29], [2.54, 4.34, 20.85], [5.06, 2.89, 1.11], [2.55, 4.35, 3.16], [3.8, 3.62, 5.22], [5.05, 2.87, 7.26], [2.55, 4.36, 9.29], [1.29, 6.52, 20.85], [3.8, 5.07, 1.11], [1.29, 6.53, 3.16], [2.56, 5.81, 5.2], [3.81, 5.08, 7.26], [1.3, 6.53, 9.29], [0.03, 8.7, 20.85], [2.54, 7.25, 1.11], [0.02, 8.69, 3.16], [1.28, 7.98, 5.22], [2.55, 7.26, 7.26], [0.01, 8.68, 9.29], [3.8, 6.52, 20.85], [6.32, 5.07, 1.11], [3.8, 6.53, 3.15], [5.06, 5.78, 5.18], [6.31, 5.04, 7.21], [3.82, 6.54, 9.3], [-1.25, 3.61, 10.9]], "top_of_the_easiest_route_A": [[-5.01, 4.34, 15.72], [-2.49, 2.89, 15.72], [-6.27, 6.52, 15.72], [-3.75, 5.07, 15.72], [-1.23, 2.16, 15.72], [1.28, 0.71, 15.72], [-2.49, 4.34, 15.72], [0.03, 2.89, 15.72], [-3.75, 6.52, 15.72], [-1.23, 5.07, 15.72], [0.03, 4.34, 15.72], [2.54, 2.89, 15.72], [-1.23, 6.52, 15.72], [1.28, 5.07, 15.72], [-2.49, 8.7, 15.72], [0.03, 7.25, 15.72], [2.54, 4.34, 15.72], [5.06, 2.89, 15.72], [1.28, 6.52, 15.72], [3.8, 5.07, 15.72], [0.03, 8.7, 15.72], [2.54, 7.25, 15.72], [3.8, 6.52, 15.72], [6.32, 5.07, 15.72], [-2.49, 2.89, 18.84], [-3.75, 5.07, 18.84], [1.28, 0.71, 18.84], [0.03, 2.89, 18.84], [-1.23, 5.07, 18.84], [2.54, 2.89, 18.84], [1.28, 5.07, 18.84], [0.03, 7.25, 18.84], [5.06, 2.89, 18.84], [3.8, 5.07, 18.84], [2.54, 7.25, 18.84], [6.32, 5.07, 18.84], [-2.51, 2.91, 12.84], [-5.01, 4.35, 12.61], [-3.75, 5.08, 12.64], [-6.27, 6.53, 12.58], [1.29, 0.72, 12.57], [-1.23, 2.17, 12.73], [0.04, 2.9, 12.65], [-2.49, 4.36, 12.77], [-1.23, 5.08, 12.66], [-3.75, 6.53, 12.58], [2.55, 2.9, 12.56], [0.03, 4.35, 12.64], [1.29, 5.08, 12.59], [-1.23, 6.53, 12.59], [0.03, 7.25, 12.56], [-2.49, 8.71, 12.64], [5.06, 2.89, 12.59], [2.55, 4.35, 12.59], [3.8, 5.07, 12.66], [1.29, 6.53, 12.58], [2.54, 7.26, 12.64], [0.03, 8.71, 12.58], [6.32, 5.06, 12.65], [3.79, 6.53, 12.77], [-4.99, 4.34, 20.85], [-2.46, 2.87, 1.1], [-4.97, 4.32, 3.15], [-3.7, 3.59, 5.17], [-2.41, 2.84, 7.14], [-4.92, 4.29, 9.29], [-6.25, 6.52, 20.85], [-3.72, 5.05, 1.11], [-6.21, 6.5, 3.14], [-4.95, 5.76, 5.21], [-3.68, 5.03, 7.23], [-6.14, 6.48, 9.27], [-1.22, 2.15, 20.85], [1.32, 0.69, 1.11], [-1.18, 2.13, 3.13], [0.1, 1.39, 5.15], [1.35, 0.67, 7.25], [-1.01, 2.04, 8.98], [-2.47, 4.33, 20.85], [0.06, 2.87, 1.1], [-2.44, 4.32, 3.14], [-1.16, 3.58, 5.15], [0.16, 2.87, 7.13], [-2.41, 4.3, 9.2], [-3.73, 6.51, 20.85], [-1.2, 5.05, 1.1], [-3.7, 6.49, 3.16], [-2.42, 5.75, 5.2], [-1.14, 5.01, 7.22], [-3.65, 6.48, 9.29], [0.04, 4.34, 20.85], [2.58, 2.87, 1.11], [0.09, 4.32, 3.14], [1.39, 3.59, 5.17], [2.64, 2.85, 7.24], [0.1, 4.26, 9.28], [-1.22, 6.51, 20.85], [1.32, 5.06, 1.11], [-1.18, 6.48, 3.14], [0.11, 5.75, 5.2], [1.38, 5.03, 7.26], [-1.14, 6.46, 9.29], [-2.47, 8.69, 20.85], [0.06, 7.23, 1.11], [-2.44, 8.67, 3.14], [-1.16, 7.9, 5.17], [0.11, 7.19, 7.24], [-2.38, 8.68, 9.28], [2.56, 4.33, 20.85], [5.09, 2.87, 1.11], [2.61, 4.32, 3.14], [3.89, 3.57, 5.2], [5.15, 2.83, 7.26], [2.64, 4.3, 9.29], [1.3, 6.52, 20.85], [3.84, 5.05, 1.1], [1.34, 6.5, 3.16], [2.62, 5.76, 5.2], [3.9, 5.02, 7.22], [1.37, 6.46, 9.29], [0.04, 8.69, 20.85], [2.57, 7.23, 1.11], [0.08, 8.67, 3.14], [1.35, 7.94, 5.2], [2.62, 7.22, 7.23], [0.13, 8.62, 9.27], [3.82, 6.51, 20.85], [6.35, 5.05, 1.1], [3.85, 6.5, 3.14], [5.13, 5.75, 5.15], [6.4, 4.97, 7.13], [3.88, 6.48, 9.2], [-2.05, 2.64, 10.84]]}, "run_times": ["r²SCAN+rVV10 stresses of the perfect crystal, for its lattice, in the DFT code (1 atoms): 5 s on 16 vCPUs (AMD EPYC).", "search for forms and paths on the learned potential PET-MAD, 2 runs (131 to 133 atoms): 203 to 1,143 s each on 16 vCPUs (AMD EPYC, Intel Xeon).", "r²SCAN+rVV10 relaxations of forms, paths and saddles in the DFT code, 12 runs (107 to 133 atoms): 172 to 1,516 s each on 8 vCPUs (AMD EPYC, Intel Xeon).", "search for forms and paths on the learned potential PET-MAD, 11 runs (107 to 133 atoms): 2 to 2,472 s each on 8 vCPUs (AMD EPYC).", "r²SCAN+rVV10 single point, with a search for lower electronic states, in the DFT code, 6 runs (131 to 133 atoms): 36 to 43 s each on one H100.", "rev-vdW-DF2 stresses of the perfect crystal, for its lattice, in the DFT code (1 atoms): 6 s on 16 vCPUs (AMD EPYC).", "rev-vdW-DF2 single point, with a search for lower electronic states, in the DFT code, 4 runs (131 to 133 atoms): 23 to 28 s each on one H100.", "RPBE+D4 stresses of the perfect crystal, for its lattice, in the DFT code (1 atoms): 6 s on 16 vCPUs (AMD EPYC).", "RPBE+D4 single point, with a search for lower electronic states, in the DFT code, 4 runs (131 to 133 atoms): 22 s each on one H100.", "r²SCAN+rVV10 single point, with a search for lower electronic states, in the DFT code, 6 runs (107 to 132 atoms): 31 to 41 s each on one H200.", "rev-vdW-DF2 single point, with a search for lower electronic states, in the DFT code, 6 runs (107 to 132 atoms): 20 to 26 s each on one H200.", "RPBE+D4 single point, with a search for lower electronic states, in the DFT code, 6 runs (107 to 132 atoms): 19 to 30 s each on one H200."]}